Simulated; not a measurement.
{"material": "Pm-3m SrTl(110) on F-43m BeTe(110)", "family": "metals on semiconductors and insulators", "design": {"substrate": "BeTe", "film": "SrTl", "fit": 1}, "method": "One abrupt interface between two stoichiometric slabs in vacuum, at 0 K, with the film strained to the substrate. Indices are on the axes of each space group's standard setting. Each crystal was relaxed beforehand in r²SCAN+rVV10 in VASP. The learned potential PET-MAD ranked its faces and endings, and with D3 chose the arrangement, and but for magnetic metals and some other magnets set the film's thinning and inner displacements and each slab's far face, which DFT holds as they are. r²SCAN+rVV10 in our DFT code (PAW, 480 eV, dipole correction) relaxed up to 6 Å on each side of the interface, and the same atoms of each slab alone, for up to three pairs of endings. The values are those of the pair with the highest work of separation less the cost of its two cuts, which is the potential's less what the bare slabs gain in DFT. Band edges are those of the unstrained bulk crystals in HSE06, plus any spin–orbit shift from r²SCAN in VASP, lined up by the atoms' potentials in each slab's middle, and followed to the interface along any field there.", "check_against_measurements": {"summary": "The barriers were compared with published measurements on 249 pairs, whatever face was measured and with a pair's two barriers related by its measured gap, and were 0.45 eV off for electrons and 0.53 for holes (root mean square), with the largest misses on wide gaps. Their differences between two substrates under one metal beat predicting none, though for electrons only narrowly without the gaps of over 5 eV, but those between two metals on one substrate didn't: they were 0.44 eV off against 0.38, though 70% of those measured at 0.2 eV or more had the right sign. The works were compared with those of 62 pairs, mostly from liquid drops on ceramics or glass and then raised by 28% (the median by which the solid metals' calculated surface energies exceed their liquids' measured surface tensions), and were 0.76 J/m² too high on average, most of all on nitrides, SiC and diamond, and their differences were worse than predicting none (1.04 against 0.54 J/m²). The dipole is unchecked. Where two metals' barriers were calculated to differ by 0.65 eV or more, the measured difference was typically a third of that, so a ranking of metals is the calculation's, and may not hold in real contacts. The 25 electron barriers that were calculated at 0.6 eV or less, with 1.5 eV or more for holes, were 0.5 eV too low on average. About a fifth of the library was added after this comparison: most of its magnets, ordered alloys and semimetals, every crystal of over 24 atoms, and those with Pr, Nd or a noble gas. Eleven electron barriers with those metals, seven of them Cr's, were then 0.77 eV off, or 0.43 without Cr on BN, which was 2.2 eV too low. Three more were stopped unfinished.", "properties": {"electron barrier": {"bar": "missed, with an error in a change of substrate of 0.63 eV, against a bar of 0.40 and 1.31 for predicting no change", "least_change_taken_as_resolved": "0.65 eV"}, "hole barrier": {"bar": "missed, with an error in a change of substrate of 0.80 eV, against a bar of 0.40 and 1.71 for predicting no change", "least_change_taken_as_resolved": "0.8 eV"}}, "failed": {"a barrier's change between two metals on one substrate": "an error of 0.44 eV, against a bar of 0.40 and 0.38 for predicting no change", "work of separation": "an error in a change of 1.04 J/m², against a bar of 0.45 and 0.54 for predicting no change"}}, "known_limit": "Against measurements of liquid metals on crystals with a gap, this method's works of separation did worse than predicting no change. They are those of ideal, clean faces, and can be many times the measured ones, above all on diamond, SiC and nitrides. Our DFT code often warns that a k-mesh, which is shifted off Γ, lacks the crystal's symmetry. For 107 bulk crystals with that warning, the HSE06 gaps were within 0.1 eV of VASP's. Its effect on the slabs is untested.", "warnings": ["Nothing tests how far the two crystals would react in time, or whether this interface could be grown. Other faces, endings or oxygen contents can give very different values."], "substrate": {"formula": "BeTe", "space_group": "F-43m", "lattice_lengths_A": [5.645, 5.645, 5.645], "face": "(110)", "cells_in_the_ending": 1, "outer_planes_before_relaxing": "BeTe, BeTe at 2.0 Å", "on_the_relaxed_bare_face": "each element's outermost atom lies at a depth of 0.0 Å for Te and 0.6 Å for Be", "hse06_gap_eV": 2.38, "r2scan_rvv10_gap_without_spin_orbit_coupling_eV": 2.3, "spin_orbit_coupling_included": true, "bare_ionisation_energy_eV": 5.42, "bare_electron_affinity_eV": 3.03}, "film": {"formula": "SrTl", "space_group": "Pm-3m", "lattice_lengths_A": [4.033, 4.033, 4.033], "face": "(110)", "cells_in_the_ending": 1, "outer_planes_before_relaxing": "SrTl, SrTl at 2.9 Å", "on_the_relaxed_bare_face": "each element's outermost atom lies at a depth of 0.0 Å for Sr and 0.2 Å for Tl", "note": "The lattice lengths are the unstrained crystal's, and the bare levels the strained film's.", "bare_work_function_eV": 3.14}, "fit": "1 cell of SrTl(110) on 1 of BeTe(110), with [001] along [1-10], in 22.5 Å² and 30 atoms; the film is strained by −1.0% and −1.0% in the plane and +0.7% along its normal", "values": {"electron_barrier_eV": 1.11, "hole_barrier_eV": 1.28, "work_of_separation_J_per_m2": 0.78, "shortest_distance_across_A": 3.19, "interface_dipole_eV": -1.0}, "standard_errors": {}, "definitions": {"electron_barrier_eV": "The substrate's conduction edge less the Fermi level.", "hole_barrier_eV": "The Fermi level less the substrate's valence edge.", "work_of_separation_J_per_m2": "The energy to part the interface into two relaxed slabs, with the film still strained.", "shortest_distance_across_A": "The shortest distance between an atom of the substrate and one of the film.", "interface_dipole_eV": "How far joining raises the film's levels against the substrate's, from where a common vacuum level puts them."}, "search": ["the learned potential PET-MAD, with D3's dispersion, relaxed 32 placings, and has a work of separation of 0.87 J/m² for this one", "BeTe ends, before relaxing and in one cell of its face, in BeTe, BeTe at 2.0 Å", "SrTl ends, before relaxing and in one cell of its face, in SrTl, SrTl at 2.9 Å"], "other_endings": [], "bonding": "shortest distance across 3.19 Å (Tl–Be, the film's atom first); contacts within 1.17 times their covalent radii and 0.7 Å of both atoms' shortest: Tl–Te 4.4 per nm² at 3.30 Å, Sr–Te 8.9 per nm² at 3.30–3.33 Å, Sr–Be 4.4 per nm² at 3.35 Å", "structure": {"cell_A": [[3.992, 0.0, 0.0], [0.0, 5.645, 0.0], [0.0, 0.0, 46.08]], "symbols": "Be Te Be Te Be Te Be Te Be Te Be Te Be Te Be Te Be Te Be Te Sr Tl Sr Tl Sr Tl Sr Tl Sr Tl", "substrate_atoms": 20, "positions_from_the_learned_potential_A": [[2.0, 2.41, 7.68], [0.01, 1.3, 7.04], [0.0, 0.01, 9.12], [2.0, 4.24, 9.2], [2.0, 2.81, 11.19], [0.0, 1.4, 11.16], [0.0, 0.0, 13.16], [2.0, 4.23, 13.16], [2.0, 2.82, 15.16], [0.0, 1.41, 15.16], [0.0, 0.0, 17.15], [2.0, 4.23, 17.15], [2.0, 2.82, 19.15], [0.0, 1.41, 19.15], [3.99, 0.01, 21.14], [1.99, 4.25, 21.11], [1.99, 2.8, 23.03], [3.99, 1.43, 23.17], [3.99, 0.04, 25.2], [1.98, 4.22, 24.99], [3.93, 3.15, 39.04], [1.93, 0.34, 38.79], [3.92, 0.31, 36.0], [1.93, 3.14, 36.21], [3.92, 3.14, 33.19], [1.93, 0.31, 33.19], [3.92, 0.36, 30.38], [1.93, 3.2, 30.26], [3.95, 3.12, 27.36], [1.93, 0.42, 27.64]], "relaxed_positions_A": [[2.0, 2.41, 7.68], [0.01, 1.3, 7.04], [0.0, 0.01, 9.12], [2.0, 4.24, 9.2], [2.0, 2.81, 11.19], [0.0, 1.4, 11.16], [0.0, 0.0, 13.16], [2.0, 4.23, 13.16], [2.0, 2.82, 15.16], [0.0, 1.41, 15.16], [0.0, 0.0, 17.15], [2.0, 4.23, 17.15], [2.0, 2.82, 19.15], [0.0, 1.41, 19.15], [3.99, -0.01, 21.15], [1.99, 4.23, 21.11], [1.99, 2.79, 23.05], [3.98, 1.4, 23.18], [3.98, 0.03, 25.22], [1.98, 4.21, 25.0], [3.94, 3.33, 39.17], [1.94, 0.51, 38.91], [3.93, 0.49, 36.12], [1.94, 3.31, 36.33], [3.94, 3.31, 33.31], [1.94, 0.49, 33.31], [3.93, 0.44, 30.49], [1.94, 3.25, 30.28], [3.96, 3.16, 27.44], [1.95, 0.45, 27.7]], "largest_force_eV_per_A": 0.016}, "run_times": ["structure search with the learned potential PET-MAD and D3 (30 atoms): 89 s on 16 vCPUs (AMD EPYC).", "r²SCAN+rVV10 potentials and edges of a bulk crystal in our DFT code (2 atoms): 4 s on 16 vCPUs (AMD EPYC).", "HSE06 band edges of a bulk crystal in our DFT code (2 atoms): 6 s on 16 vCPUs (Intel Xeon).", "r²SCAN+rVV10 relaxation of a slab in our DFT code, 3 runs (10 to 30 atoms): 21 to 100 s each on 16 vCPUs (Intel Xeon).", "r²SCAN+rVV10 single point of a slab in our DFT code, 3 runs (10 to 30 atoms): 15 to 81 s each on 16 vCPUs (Intel Xeon)."]}